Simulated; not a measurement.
{"material": "C2/m SrBi₂O₄(100) on Cc Cu₂GeS₃(010)", "family": "junctions of semiconductors and insulators", "design": {"substrate": "Cu2GeS3", "film": "SrBi2O4", "fit": 1}, "method": "One abrupt interface between two stoichiometric slabs in vacuum, at 0 K, with the film strained to the substrate. Indices are on the axes of each space group's standard setting. Each crystal was relaxed beforehand in r²SCAN+rVV10 in VASP. The learned potential PET-MAD ranked its faces and endings, and with D3 chose the arrangement, and but for magnetic metals and some other magnets set the film's thinning and inner displacements and each slab's far face, which DFT holds as they are. r²SCAN+rVV10 in our DFT code (PAW, 480 eV, dipole correction) relaxed up to 6 Å on each side of the interface, and the same atoms of each slab alone, for up to three pairs of endings. The values are those of the pair with the highest work of separation less the cost of its two cuts, which is the potential's less what the bare slabs gain in DFT. Band edges are those of the unstrained bulk crystals in HSE06, plus any spin–orbit shift from r²SCAN in VASP, lined up by the atoms' potentials in each slab's middle, and followed to the interface along any field there.", "check_against_measurements": {"summary": "The valence offsets were compared with published measurements on 103 pairs, whatever face was measured, and the conduction offsets on 40, many of them derived from measured gaps. They were 0.91 and 0.93 eV off (root mean square). Half of the valence offsets were within 0.38 eV, but 19 missed by over 1 eV, and the worst by 3.9 eV. Sorted afterwards, those with a face that is said to be made neutral by a partly filled plane, or with a warning of a field, did no better than predicting no change, and those with a gap of over 6 eV were about 1.2 eV off. The work and the dipole are unchecked. About a fifth of the library was added after this comparison: most of its magnets, ordered alloys and semimetals, every crystal of over 24 atoms, and those with Pr, Nd or a noble gas.", "properties": {"valence offset": {"bar": "missed, with a mean error in a change of 0.92 eV, against a bar of 0.35 and 1.76 for predicting no change", "least_change_taken_as_resolved": "0.95 eV"}, "conduction offset": {"bar": "missed, with a mean error in a change of 0.70 eV, against a bar of 0.35 and 1.42 for predicting no change", "least_change_taken_as_resolved": "0.95 eV"}}}, "known_limit": "Our DFT code often warns that a k-mesh, which is shifted off Γ, lacks the crystal's symmetry. For 107 bulk crystals with that warning, the HSE06 gaps were within 0.1 eV of VASP's. Its effect on the slabs is untested.", "warnings": ["Nothing tests how far the two crystals would react in time, or whether this interface could be grown. Other faces, endings or oxygen contents can give very different values."], "caution": "Some of these results are doubtful; see the notes after them.", "substrate": {"formula": "Cu2GeS3", "space_group": "Cc", "lattice_lengths_A": [6.401, 11.17, 6.419], "face": "(010)", "cells_in_the_ending": 1, "outer_planes_before_relaxing": "CuGeS₂, Cu₂S₂ at 1.9 Å", "on_the_relaxed_bare_face": "each element's outermost atom lies at a depth of 0.0 Å for S, 0.7 Å for Ge and 0.8 Å for Cu", "hse06_gap_eV": 1.23, "r2scan_rvv10_gap_without_spin_orbit_coupling_eV": 0.46, "spin_orbit_coupling_included": true, "bare_ionisation_energy_eV": 5.76, "bare_electron_affinity_eV": 4.53}, "film": {"formula": "SrBi2O4", "space_group": "C2/m", "lattice_lengths_A": [19.207, 4.337, 6.036], "face": "(100)", "cells_in_the_ending": 1, "outer_planes_before_relaxing": "BiO₂, Bi at 0.4 Å, O at 1.9 Å, O at 2.5 Å", "on_the_relaxed_bare_face": "each element's outermost atom lies at a depth of 0.0 Å for Bi, 0.3 Å for O and 3.1 Å for Sr", "note": "The lattice lengths are the unstrained crystal's, and the bare levels the strained film's.", "hse06_gap_eV": 3.53, "r2scan_rvv10_gap_without_spin_orbit_coupling_eV": 2.99, "spin_orbit_coupling_included": true, "bare_ionisation_energy_eV": 5.39, "bare_electron_affinity_eV": 1.85}, "fit": "3 cells of SrBi₂O₄(100) on 2 of Cu₂GeS₃(010), with [01-1] along [101], in 77.7 Å² and 180 atoms; the film is strained by +0.3% and −1.4% in the plane and +0.6% along its normal", "values": {"valence_offset_eV": -1.35, "conduction_offset_eV": 0.96, "work_of_separation_J_per_m2": 0.53, "shortest_distance_across_A": 1.78, "interface_dipole_eV": -1.72, "alignment": "straddling (type I), with the lower conduction edge in Cu₂GeS₃ and the higher valence edge in Cu₂GeS₃"}, "standard_errors": {}, "definitions": {"valence_offset_eV": "The film's valence edge less the substrate's.", "conduction_offset_eV": "The film's conduction edge less the substrate's.", "work_of_separation_J_per_m2": "The energy to part the interface into two relaxed slabs, with the film still strained.", "shortest_distance_across_A": "The shortest distance between an atom of the substrate and one of the film.", "interface_dipole_eV": "How far joining raises the film's levels against the substrate's, from where a common vacuum level puts them."}, "search": ["the learned potential PET-MAD, with D3's dispersion, relaxed 32 placings, and has a work of separation of 0.53 J/m² for this one", "Cu₂GeS₃ ends, before relaxing and in one cell of its face, in CuGeS₂, Cu₂S₂ at 1.9 Å", "SrBi₂O₄ ends, before relaxing and in one cell of its face, in BiO₂, Bi at 0.4 Å, O at 1.9 Å, O at 2.5 Å"], "other_endings": [], "bonding": "shortest distance across 1.78 Å (O–Ge, the film's atom first); contacts within 1.17 times their covalent radii and 0.7 Å of both atoms' shortest: O–Ge 1.3 per nm² at 1.78 Å", "structure": {"cell_A": [[-4.305, 6.067, 0.0], [-8.496, -6.067, 0.0], [0.0, 0.0, 53.76]], "symbols": "S S Cu Ge S Cu Cu S Ge Cu S S S S Cu Ge S Cu Cu S Ge Cu S S S S Cu Ge S Cu Cu S Ge Cu S S S S Cu Ge S Cu Cu S Ge Cu S S S S Cu Ge S Cu Cu S Ge Cu S S S S Cu Ge S Cu Cu S Ge Cu S S S S Cu Ge S Cu Cu S Ge Cu S S S S Cu Ge S Cu Cu S Ge Cu S S Bi O O Bi O O Sr Sr O O Bi O O Bi Bi O O Bi O O Sr Sr O O Bi O O Bi Bi O O Bi O O Sr Sr O O Bi O O Bi Bi O O Bi O O Sr Sr O O Bi O O Bi Bi O O Bi O O Sr Sr O O Bi O O Bi Bi O O Bi O O Sr Sr O O Bi O O Bi", "substrate_atoms": 96, "positions_from_the_learned_potential_A": [[-10.55, -0.78, 6.95], [-8.42, -3.73, 7.04], [-12.37, 0.24, 7.73], [-10.28, -2.81, 7.63], [-3.15, 2.24, 8.99], [-9.63, -0.06, 8.94], [-5.32, 2.99, 9.02], [-7.44, -0.78, 9.09], [-4.22, 5.94, 10.87], [-10.64, -3.03, 10.9], [-10.6, -0.74, 10.9], [-8.49, -3.85, 10.91], [-7.45, -0.81, 12.76], [-3.15, 2.28, 12.78], [-9.6, -0.0, 12.79], [-5.26, 2.92, 12.82], [-8.47, -3.8, 14.6], [-12.77, -0.0, 14.61], [-10.62, -3.04, 14.66], [-10.63, -0.77, 14.66], [-9.51, -0.12, 16.45], [-5.35, 3.03, 16.48], [-7.4, -0.76, 16.48], [-3.2, 2.22, 16.51], [-10.65, -0.81, 18.35], [-8.45, -3.79, 18.37], [-4.3, 6.07, 18.38], [-10.56, -3.15, 18.4], [-3.18, 2.26, 20.19], [-9.57, -0.0, 20.2], [-5.32, 3.03, 20.24], [-7.43, -0.77, 20.25], [-12.71, -0.12, 22.04], [-2.15, 3.03, 22.06], [-10.6, -0.76, 22.07], [-8.5, -3.84, 22.09], [-7.47, -0.82, 23.92], [-3.15, 2.29, 23.94], [-9.65, -0.03, 24.03], [-5.26, 2.91, 23.98], [-8.47, -3.79, 25.76], [-12.72, -0.01, 25.8], [-10.6, -2.96, 25.79], [-10.59, -0.73, 25.98], [-9.5, 0.05, 27.82], [-4.94, 3.19, 27.11], [-7.38, -0.63, 27.75], [-3.03, 2.23, 27.7], [-4.15, -0.78, 6.95], [-6.32, 2.34, 7.04], [-5.97, 0.24, 7.73], [-8.18, 3.26, 7.63], [-9.55, 2.24, 8.99], [-3.23, -0.06, 8.94], [-7.41, -3.08, 9.02], [-5.34, 5.29, 9.09], [-6.32, -0.13, 10.87], [-4.24, -3.03, 10.9], [-4.2, -0.74, 10.9], [-6.39, 2.22, 10.91], [-5.35, 5.26, 12.76], [-9.55, 2.28, 12.78], [-3.2, -0.0, 12.79], [-7.36, -3.15, 12.82], [-6.38, 2.26, 14.6], [-6.37, -0.0, 14.61], [-8.52, 3.03, 14.66], [-4.22, -0.77, 14.66], [-3.11, -0.12, 16.45], [-7.45, -3.03, 16.48], [-5.3, 5.31, 16.48], [-9.6, 2.22, 16.51], [-4.25, -0.81, 18.35], [-6.35, 2.28, 18.37], [-6.4, -0.0, 18.38], [-8.46, 2.92, 18.4], [-9.58, 2.26, 20.19], [-3.17, -0.0, 20.2], [-7.42, -3.04, 20.24], [-5.33, 5.3, 20.25], [-6.31, -0.12, 22.04], [-8.55, 3.03, 22.06], [-4.2, -0.76, 22.07], [-6.4, 2.22, 22.09], [-5.33, 5.26, 23.94], [-9.56, 2.26, 23.94], [-3.18, 0.02, 23.93], [-7.35, -3.16, 23.98], [-6.42, 2.25, 25.73], [-6.42, -0.04, 25.79], [-8.6, 2.98, 25.88], [-4.25, -0.8, 25.77], [-2.99, 0.09, 27.29], [-7.06, -2.77, 27.18], [-5.32, 5.3, 27.67], [-9.49, 2.3, 27.84], [-6.35, 2.83, 46.81], [-1.97, -1.0, 46.5], [-4.05, -2.54, 46.5], [-4.02, -0.29, 46.38], [-5.68, 2.59, 44.91], [-9.65, 1.72, 44.37], [-1.68, -1.1, 43.75], [-3.97, 1.98, 43.2], [-7.41, 3.2, 42.58], [-4.26, 4.36, 42.04], [-7.32, 3.16, 40.57], [-2.98, -0.64, 40.39], [-3.66, 1.88, 40.42], [-4.99, 0.08, 40.12], [-2.0, -0.98, 37.21], [-7.63, 3.29, 36.91], [-4.01, -0.26, 36.93], [-3.98, 2.0, 36.76], [-7.04, 0.81, 35.29], [-3.9, 1.99, 34.74], [-7.34, 3.17, 34.15], [-3.93, 4.28, 33.55], [-3.05, -0.6, 33.04], [-5.69, 2.57, 32.37], [-8.55, 1.43, 31.01], [-4.26, -2.49, 31.1], [-3.56, 4.27, 30.8], [-4.93, 2.28, 30.5], [-7.75, -1.22, 46.81], [-7.67, 1.02, 46.5], [-9.75, -0.52, 46.5], [-9.72, 1.73, 46.38], [-7.08, -1.45, 44.91], [-11.05, -2.32, 44.37], [-7.38, 0.92, 43.75], [-5.37, -2.06, 43.2], [-8.81, -0.85, 42.58], [-5.66, 0.31, 42.04], [-8.72, -0.88, 40.57], [-8.68, 1.38, 40.39], [-5.06, -2.17, 40.42], [-6.39, -3.97, 40.12], [-7.7, 1.04, 37.21], [-9.03, -0.76, 36.91], [-9.71, 1.76, 36.93], [-5.37, -2.05, 36.76], [-8.44, -3.24, 35.29], [-5.3, -2.09, 34.75], [-8.69, -0.9, 34.18], [-5.33, 0.19, 33.61], [-8.72, 1.3, 33.01], [-7.01, -1.5, 32.43], [-10.12, -2.71, 30.85], [-10.12, -0.45, 29.4], [-4.98, 0.04, 30.79], [-6.26, -1.83, 30.56], [-0.65, 0.81, 46.81], [-9.07, -3.02, 46.5], [-2.65, 1.5, 46.5], [-11.11, -2.31, 46.38], [-8.47, -5.5, 44.91], [-3.95, -0.3, 44.37], [-8.78, -3.13, 43.75], [-11.07, -0.04, 43.2], [-1.71, 1.17, 42.58], [-7.05, -3.73, 42.04], [-1.62, 1.14, 40.57], [-10.08, -2.66, 40.39], [-10.76, -0.15, 40.42], [-3.59, 4.12, 40.12], [-9.1, -3.0, 37.21], [-1.93, 1.27, 36.91], [-11.11, -2.29, 36.93], [-11.07, -0.03, 36.76], [-5.65, 4.85, 35.29], [-11.0, -0.07, 34.74], [-1.64, 1.21, 34.1], [-6.7, -3.9, 33.6], [-10.12, -2.47, 32.86], [-8.52, -5.53, 32.31], [-2.93, -0.64, 31.05], [-2.95, 1.67, 31.08], [-6.34, -4.21, 31.0], [-12.15, 0.38, 30.36]], "relaxed_positions_A": [[-10.55, -0.78, 6.95], [-8.42, -3.73, 7.04], [-12.37, 0.24, 7.73], [-10.28, -2.81, 7.63], [-3.15, 2.24, 8.99], [-9.63, -0.06, 8.94], [-5.32, 2.99, 9.02], [-7.44, -0.78, 9.09], [-4.22, 5.94, 10.87], [-10.64, -3.03, 10.9], [-10.6, -0.74, 10.9], [-8.49, -3.85, 10.91], [-7.45, -0.81, 12.76], [-3.15, 2.28, 12.78], [-9.6, -0.0, 12.79], [-5.26, 2.92, 12.82], [-8.47, -3.8, 14.6], [-12.77, -0.0, 14.61], [-10.62, -3.04, 14.66], [-10.63, -0.77, 14.66], [-9.51, -0.12, 16.45], [-5.35, 3.03, 16.48], [-7.4, -0.76, 16.48], [-3.2, 2.22, 16.51], [-10.65, -0.81, 18.35], [-8.45, -3.79, 18.37], [-4.3, 6.07, 18.38], [-10.56, -3.15, 18.4], [-3.18, 2.26, 20.19], [-9.57, -0.0, 20.2], [-5.32, 3.03, 20.24], [-7.43, -0.77, 20.25], [-12.71, -0.12, 22.04], [-2.15, 3.03, 22.06], [-10.6, -0.76, 22.07], [-8.5, -3.84, 22.09], [-7.46, -0.82, 23.93], [-3.13, 2.31, 23.97], [-9.62, -0.02, 24.03], [-5.26, 2.92, 23.98], [-8.46, -3.79, 25.78], [-12.69, 0.0, 25.86], [-10.59, -2.94, 25.82], [-10.56, -0.71, 25.99], [-9.45, 0.08, 27.8], [-4.9, 3.17, 27.09], [-7.33, -0.61, 27.72], [-2.99, 2.23, 27.7], [-4.15, -0.78, 6.95], [-6.32, 2.34, 7.04], [-5.97, 0.24, 7.73], [-8.18, 3.26, 7.63], [-9.55, 2.24, 8.99], [-3.23, -0.06, 8.94], [-7.41, -3.08, 9.02], [-5.34, 5.29, 9.09], [-6.32, -0.13, 10.87], [-4.24, -3.03, 10.9], [-4.2, -0.74, 10.9], [-6.39, 2.22, 10.91], [-5.35, 5.26, 12.76], [-9.55, 2.28, 12.78], [-3.2, -0.0, 12.79], [-7.36, -3.15, 12.82], [-6.38, 2.26, 14.6], [-6.37, -0.0, 14.61], [-8.52, 3.03, 14.66], [-4.22, -0.77, 14.66], [-3.11, -0.12, 16.45], [-7.45, -3.03, 16.48], [-5.3, 5.31, 16.48], [-9.6, 2.22, 16.51], [-4.25, -0.81, 18.35], [-6.35, 2.28, 18.37], [-6.4, -0.0, 18.38], [-8.46, 2.92, 18.4], [-9.58, 2.26, 20.19], [-3.17, -0.0, 20.2], [-7.42, -3.04, 20.24], [-5.33, 5.3, 20.25], [-6.31, -0.12, 22.04], [-8.55, 3.03, 22.06], [-4.2, -0.76, 22.07], [-6.4, 2.22, 22.09], [-5.32, 5.28, 23.96], [-9.54, 2.26, 23.95], [-3.15, 0.06, 23.89], [-7.34, -3.16, 23.98], [-6.42, 2.24, 25.73], [-6.35, -0.04, 25.77], [-8.57, 3.05, 25.86], [-4.19, -0.76, 25.73], [-3.04, 0.02, 27.44], [-7.01, -2.75, 27.15], [-5.3, 5.26, 27.67], [-9.44, 2.33, 27.82], [-6.33, 2.86, 46.78], [-1.95, -0.97, 46.47], [-4.03, -2.51, 46.46], [-4.0, -0.26, 46.34], [-5.66, 2.63, 44.88], [-9.63, 1.76, 44.33], [-1.66, -1.07, 43.71], [-3.95, 2.01, 43.17], [-7.39, 3.23, 42.55], [-4.24, 4.39, 42.0], [-7.3, 3.2, 40.53], [-2.96, -0.61, 40.35], [-3.64, 1.91, 40.38], [-4.97, 0.11, 40.08], [-1.98, -0.95, 37.17], [-7.61, 3.32, 36.87], [-3.99, -0.23, 36.9], [-3.96, 2.03, 36.72], [-7.02, 0.84, 35.25], [-3.89, 2.03, 34.7], [-7.33, 3.21, 34.1], [-3.92, 4.32, 33.49], [-3.03, -0.56, 33.03], [-5.67, 2.63, 32.31], [-8.52, 1.48, 30.98], [-4.22, -2.45, 31.11], [-3.51, 4.31, 30.78], [-4.88, 2.32, 30.46], [-7.73, -1.18, 46.78], [-7.65, 1.05, 46.47], [-9.73, -0.49, 46.46], [-9.7, 1.77, 46.34], [-7.06, -1.42, 44.88], [-11.03, -2.29, 44.33], [-7.36, 0.95, 43.71], [-5.35, -2.03, 43.17], [-8.79, -0.82, 42.55], [-5.64, 0.34, 42.0], [-8.7, -0.85, 40.53], [-8.66, 1.42, 40.35], [-5.04, -2.13, 40.38], [-6.37, -3.93, 40.08], [-7.68, 1.07, 37.17], [-9.01, -0.72, 36.87], [-9.7, 1.79, 36.9], [-5.35, -2.02, 36.72], [-8.42, -3.21, 35.25], [-5.29, -2.05, 34.71], [-8.67, -0.87, 34.15], [-5.32, 0.24, 33.55], [-8.69, 1.33, 32.98], [-7.0, -1.47, 32.37], [-10.08, -2.69, 30.84], [-10.05, -0.42, 29.4], [-4.95, 0.09, 30.8], [-6.21, -1.78, 30.52], [-0.63, 0.84, 46.78], [-9.05, -2.99, 46.47], [-2.63, 1.54, 46.46], [-11.1, -2.28, 46.34], [-8.46, -5.46, 44.88], [-3.93, -0.27, 44.33], [-8.76, -3.09, 43.71], [-11.05, -0.01, 43.17], [-1.69, 1.21, 42.55], [-7.03, -3.7, 42.0], [-1.6, 1.17, 40.53], [-10.06, -2.63, 40.35], [-10.74, -0.11, 40.38], [-3.57, 4.16, 40.08], [-9.08, -2.97, 37.17], [-1.91, 1.3, 36.87], [-11.09, -2.25, 36.9], [-11.06, 0.01, 36.72], [-5.63, 4.88, 35.25], [-10.99, -0.03, 34.71], [-1.62, 1.25, 34.06], [-6.68, -3.86, 33.54], [-10.09, -2.44, 32.84], [-8.52, -5.49, 32.24], [-2.89, -0.6, 31.03], [-2.93, 1.71, 31.09], [-6.31, -4.18, 30.97], [-12.11, 0.41, 30.29]], "largest_force_eV_per_A": 0.073}, "notes_on_the_results": {"warnings": ["The joined cell has rearranged, moving an atom of O in SrBi₂O₄ by 1.3 Å, and another search could end elsewhere."]}, "run_times": ["structure search with the learned potential PET-MAD and D3 (180 atoms): 379 s on 16 vCPUs (AMD EPYC).", "r²SCAN+rVV10 potentials and edges of a bulk crystal in our DFT code, 2 runs (12 to 14 atoms): 9 to 20 s each on 16 vCPUs (AMD EPYC).", "HSE06 band edges of a bulk crystal in our DFT code, 2 runs (12 to 14 atoms): 13 to 51 s each on 16 vCPUs (AMD EPYC).", "r²SCAN+rVV10 relaxation of a slab in our DFT code, 3 runs (84 to 180 atoms): 55 to 1,035 s each on 16 vCPUs (Intel Xeon).", "r²SCAN+rVV10 single point of a slab in our DFT code, 3 runs (84 to 180 atoms): 43 to 324 s each on 16 vCPUs (Intel Xeon)."]}